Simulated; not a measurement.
{"formula": "AcAg2", "space_group": "P6/mmm", "property": "plasma frequency and Fermi velocity", "method": {"name": "r²SCAN", "program": "The DFT code and BoltzTraP2 26.3.1", "known_error": "In our tests on 28 metals, its plasma frequencies missed the measured ones by 13% in the median and were mostly too high, most of all in the magnets Fe and FeSn, at 1.7 and 2.6 times the measured."}, "notes": ["BoltzTraP2 interpolated the bands from 216 irreducible k-points. The sums over the Fermi surface are at 300 K, without spin–orbit coupling. The plasma frequency is Drude's, unscreened. All electrons are taken to have one mean free path λ, which isn't calculated. Correlations that make electrons heavier are left out."], "values": {"plasma_frequency_eV": 5.11, "rms_fermi_velocity_1e5_m_per_s": 7.19, "resistivity_times_mean_free_path_1e-16_ohm_m2": 14.0, "lowest_plasma_frequency_eV": 3.95, "highest_plasma_frequency_eV": 5.61, "resistivity_times_mean_free_path_along_best_axis_1e-16_ohm_m2": 11.9, "resistivity_times_mean_free_path_along_worst_axis_1e-16_ohm_m2": 22.1}, "structure": {"cell": {"a": 4.812, "c": 4.059}, "sites": [["Ac", "1a", 0, 0, 0], ["Ag", "2d", "1/3", "2/3", 0.5]], "relaxed_in": "r²SCAN", "starting_structure": "a guess, made by putting other elements into another crystal's structure, and relaxing or resizing it with learned potentials"}, "ground_state": {"method": "r²SCAN", "program": "dft", "energy_above_hull_meV_per_atom": 0, "magnetic_order": "none"}, "notes_on_the_results": {"notes": ["The plasma frequency is 5.61 eV in the ab plane and 3.95 along c, with a root mean square of 5.11. On their own k-mesh, these sums have 0.52 states per eV and atom at the Fermi level.", "The resistivity times λ is 11.9 × 10⁻¹⁶ Ω m² in the ab plane and 22.1 along c, with a harmonic mean of 14.0."]}, "run_times": {"this_property": ["r²SCAN single point with band energies, 3 runs (3 atoms, 640 k-points): from 14 s (bands at 98 k-points) to 25 s (bands at 320 k-points) on 4 vCPUs (Intel Xeon), summing to 59 s.", "BoltzTraP2, band interpolation and Boltzmann transport, 2 runs (3 atoms, 3 bands): 12 s (216 irreducible k-points) and 13 s (98 irreducible k-points) on 4 vCPUs (Intel Xeon).", "Together these used 5.6 vCPU-minutes."]}}